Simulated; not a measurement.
{"formula": "ThPo2", "space_group": "P-3m1", "property": "band gap", "method": {"name": "HSE06, without phonons or spin–orbit coupling, but for the values that name the coupling", "program": "dft", "known_error": "We have no test against measurement on compounds of Po or At, and in our tests on 56 of Tl, Pb or Bi, HSE06 without spin–orbit coupling missed the measured gap by 0.5 eV on average, and was usually too wide."}, "notes": ["The change that spin–orbit coupling makes to the gap is from HSE06 made self-consistent with it.", "The gap with the coupling is the one to compare with measurement.", "In our tests on 16 gaps under 4 eV, HSE06 with the coupling was 0.2 eV narrower than measured on average, and it can be 1 eV narrower in an ionic crystal.", "The remaining notes are on the crystal's structure and ground state.", "Nearly all the compounds of Po from which the hull is built are copies of like elements' compounds, so a missing competing phase is likelier than usual."], "caution": "The crystal's structure or ground state is in some doubt; see the notes after the results.", "structure": {"cell": {"a": 4.548, "c": 7.044}, "sites": [["Th", "1a", 0, 0, 0], ["Po", "2d", "1/3", "2/3", 0.2659]], "relaxed_in": "r²SCAN+rVV10", "starting_structure": "a guess, made by putting other elements into another crystal's structure, with its cell estimated from like compounds, by learned potentials and a fit to DFT's volumes"}, "values": {"band_gap_eV": 1.43, "gap_type": "indirect", "valence_top_at": "Γ", "conduction_bottom_at": "L", "least_direct_gap_eV": 1.86, "least_direct_gap_at": "L", "band_gap_with_spin_orbit_eV": 0.83, "least_direct_gap_with_spin_orbit_eV": 1.14}, "ground_state": {"method": "r²SCAN+rVV10", "program": "dft", "energy_above_hull_meV_per_atom": 53, "band_gap_eV": 1.33, "band_gap_with_spin_orbit_eV": 0.83, "magnetic_order": "none"}, "notes_on_the_results": {"notes": ["The remaining notes are on the crystal's structure and ground state.", "The crystal lies 53 meV per atom above another structure of this formula, one built by analogy with a form of UTe₂, in space group Immm."]}, "run_times": {"this_property": ["HSE06 single point with band energies, 2 runs (3 atoms): 6 s (36 k-points, bands at 1 k-point) and 20 s (144 k-points, bands at 2 k-points) on 16 vCPUs (AMD EPYC).", "HSE06+SOC single point with band energies (3 atoms, 36 k-points, bands at 1 k-point): 47 s on 16 vCPUs (AMD EPYC).", "Together these used 19 vCPU-minutes."]}}